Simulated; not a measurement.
{"series": "Single impacts of Ar on amorphous SiO₂ with 4.1 Si–CH₃ per nm², along the normal, aimed at a point 0.1 Å from the highest Si atom", "what_changes": "the impact's energy", "about": "These values are gathered from the members' own records, and the series may have further members that aren't given here. A pair of members is compared in the methods that have both. The methods disagree on it if two put it in opposite orders, each by more than any stated margin, and it's otherwise too close to tell if one is within that margin. Signs are counted likewise. A percentage is null where the mean size is within the margin. Agreement between methods doesn't show that they're right.", "quantities": [{"quantity": "the share of its energy that the projectile takes away, in %", "methods_and_checks": ["Each value is from one trajectory of a neutral atom into a slab at rest, by Born–Oppenheimer dynamics in VASP in the functional that is named. It hasn't been checked against measurements. The periodic cells are small, which can change what leaves and the damage. Such cells were tested against much larger ones with Ar, on a learned potential. Where either cell lost an atom off its top, both lost as many in about 70%. The counts of broken bonds differed by 28% of their mean. Bonds are judged by distance."], "members": [{"member": "15 eV", "note": "In r²SCAN: The Ar is reflected, and keeps 2.75 eV (18.3% of its energy). Nothing else leaves within 557 fs. No bond is left broken or new. Its own record lists a doubt.", "r²SCAN": 18.3}, {"member": "25 eV", "note": "In r²SCAN: The Ar is reflected, and keeps 3.46 eV (13.8% of its energy). Nothing else leaves within 548 fs. Once relaxed, atoms of the slab that have moved by over 1 Å: 3 C, 1 O and 9 H (the deepest began 1.2 Å beneath the host's top), of which 5 took a like atom's place (4 with no change of bonds, as when a group turns). The furthest move is 4.98 Å. Bonds between its remaining atoms that are broken: none. New ones: none. That is only a rearrangement, within 0.2 eV of the untouched slab's energy. Its own record lists a doubt.", "r²SCAN": 13.8}, {"member": "35 eV", "note": "In r²SCAN: The Ar is reflected, and keeps 3.52 eV (10.1% of its energy). Knocked off the top: CH₃. Once relaxed, atoms of the slab that have moved by over 1 Å: 1 Si and 6 H (the deepest began 0.4 Å beneath the host's top), of which 6 took a like atom's place (6 with no change of bonds, as when a group turns). The furthest move is 2.10 Å. Bonds between its remaining atoms that are broken: none. New ones: none. Its own record lists a doubt.", "r²SCAN": 10.1}, {"member": "50 eV", "note": "In r²SCAN: The Ar is reflected, and keeps 2.88 eV (5.8% of its energy). Knocked off the top: CH₃. The impact reaches the slab's back, so the slab wasn't relaxed. Its own record lists a doubt.", "r²SCAN": 5.8}]}, {"quantity": "the projectile's greatest depth beneath the host's highest atom, in Å", "methods_and_checks": ["Each value is from one trajectory of a neutral atom into a slab at rest, by Born–Oppenheimer dynamics in VASP in the functional that is named. It hasn't been checked against measurements."], "members": [{"member": "15 eV", "note": "Its own record lists a doubt.", "r²SCAN": -1.09}, {"member": "25 eV", "note": "Its own record lists a doubt.", "r²SCAN": -0.88}, {"member": "35 eV", "note": "Its own record lists a doubt.", "r²SCAN": -0.75}, {"member": "50 eV", "note": "Its own record lists a doubt.", "r²SCAN": -0.6}]}, {"quantity": "the greatest kinetic energy of any of the slab's atoms, in eV", "methods_and_checks": ["Each value is from one trajectory of a neutral atom into a slab at rest, by Born–Oppenheimer dynamics in VASP in the functional that is named. It hasn't been checked against measurements."], "members": [{"member": "15 eV", "note": "Its own record lists a doubt.", "r²SCAN": 2.32}, {"member": "25 eV", "note": "Its own record lists a doubt.", "r²SCAN": 4.12}, {"member": "35 eV", "note": "Its own record lists a doubt.", "r²SCAN": 7.33}, {"member": "50 eV", "note": "Its own record lists a doubt.", "r²SCAN": 13.25}]}, {"quantity": "the potential energy at the step with the greatest force on the projectile, in eV", "methods_and_checks": ["Single points in VASP on structures from one r²SCAN trajectory for each member, counted from the slab at rest and the projectile far away. All the methods share those structures, and what an impact leaves is partly chance, so their agreement doesn't make a jump between members a trend. No such energy has been checked against a measurement."], "members": [{"member": "15 eV", "note": "Its own record lists a doubt.", "r²SCAN": 8.31, "r²SCAN+rVV10": 8.16, "PBEsol": 7.85, "RPBE": 8.93}, {"member": "25 eV", "note": "Its own record lists a doubt.", "r²SCAN": 13.15, "r²SCAN+rVV10": 13.0, "PBEsol": 12.55, "RPBE": 13.81}, {"member": "35 eV", "note": "Its own record lists a doubt.", "r²SCAN": 17.63, "r²SCAN+rVV10": 17.48, "PBEsol": 16.92, "RPBE": 18.3}, {"member": "50 eV", "note": "Its own record lists a doubt.", "r²SCAN": 24.24, "r²SCAN+rVV10": 24.09, "PBEsol": 23.42, "RPBE": 24.93}], "agreement": {"margin": 0.2, "all methods": {"on_each_member's_sign": {"agree": 4, "disagree": 0}, "on_each_pair's_order": {"agree": 6, "disagree": 0}}, "r²SCAN+rVV10 against r²SCAN": {"on_each_member's_sign": {"agree": 4, "disagree": 0}, "on_each_pair's_order": {"agree": 6, "disagree": 0}, "mean_difference": -0.15, "mean_absolute_difference_as_percent_of_the_mean_size": 0.9, "mean_absolute_difference_in_changes_between_members_as_percent_of_their_mean_size": 0.0}, "PBEsol against r²SCAN": {"on_each_member's_sign": {"agree": 4, "disagree": 0}, "on_each_pair's_order": {"agree": 6, "disagree": 0}, "mean_difference": -0.647, "mean_absolute_difference_as_percent_of_the_mean_size": 4.1, "mean_absolute_difference_in_changes_between_members_as_percent_of_their_mean_size": 2.3}, "RPBE against r²SCAN": {"on_each_member's_sign": {"agree": 4, "disagree": 0}, "on_each_pair's_order": {"agree": 6, "disagree": 0}, "mean_difference": 0.66, "mean_absolute_difference_as_percent_of_the_mean_size": 4.2, "mean_absolute_difference_in_changes_between_members_as_percent_of_their_mean_size": 0.4}}}, {"quantity": "the lasting energy of the relaxed slab and of all that left it, in eV", "methods_and_checks": ["Single points in VASP on structures from one r²SCAN trajectory for each member, counted from the slab at rest and the projectile far away. All the methods share those structures, and what an impact leaves is partly chance, so their agreement doesn't make a jump between members a trend. No such energy has been checked against a measurement. The periodic cells are small, which can change what leaves and the damage. Such cells were tested against much larger ones with Ar, on a learned potential. Where either cell lost an atom off its top, both lost as many in about 70%. The counts of broken bonds differed by 28% of their mean. Bonds are judged by distance."], "members": [{"member": "15 eV", "note": "No bond is left broken or new. Its own record lists a doubt."}, {"member": "25 eV", "note": "Its own record lists a doubt.", "r²SCAN": -0.02, "r²SCAN+rVV10": 0.0, "PBEsol": 0.07, "RPBE": -0.11}, {"member": "35 eV", "note": "Its own record lists a doubt.", "r²SCAN": 3.86, "r²SCAN+rVV10": 3.92, "PBEsol": 4.18, "RPBE": 3.58}, {"member": "50 eV", "note": "The impact reaches the slab's back, so the slab wasn't relaxed. Its own record lists a doubt."}], "agreement": {"margin": 0.3, "all methods": {"on_each_member's_sign": {"agree": 1, "disagree": 0, "too_close_to_tell": 1}, "on_each_pair's_order": {"agree": 1, "disagree": 0}}, "r²SCAN+rVV10 against r²SCAN": {"on_each_member's_sign": {"agree": 1, "disagree": 0, "too_close_to_tell": 1}, "on_each_pair's_order": {"agree": 1, "disagree": 0}, "mean_difference": 0.04, "mean_absolute_difference_as_percent_of_the_mean_size": 2.1, "mean_absolute_difference_in_changes_between_members_as_percent_of_their_mean_size": 1.0}, "PBEsol against r²SCAN": {"on_each_member's_sign": {"agree": 1, "disagree": 0, "too_close_to_tell": 1}, "on_each_pair's_order": {"agree": 1, "disagree": 0}, "mean_difference": 0.205, "mean_absolute_difference_as_percent_of_the_mean_size": 10.6, "mean_absolute_difference_in_changes_between_members_as_percent_of_their_mean_size": 5.9}, "RPBE against r²SCAN": {"on_each_member's_sign": {"agree": 1, "disagree": 0, "too_close_to_tell": 1}, "on_each_pair's_order": {"agree": 1, "disagree": 0}, "mean_difference": -0.185, "mean_absolute_difference_as_percent_of_the_mean_size": 9.5, "mean_absolute_difference_in_changes_between_members_as_percent_of_their_mean_size": 4.9}}}]}